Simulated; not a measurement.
{"material": "F-43m AlP(110) on Fm-3m Ba₂MgWO₆(110)", "family": "junctions of semiconductors and insulators", "design": {"substrate": "Ba2MgWO6", "film": "AlP", "fit": 1}, "method": "One abrupt interface between two stoichiometric slabs in vacuum, at 0 K, with the film strained to the substrate. Indices are on the axes of each space group's standard setting. Each crystal was relaxed beforehand in r²SCAN+rVV10 in VASP. The learned potential PET-MAD ranked its faces and endings, and with D3 chose the arrangement, and but for magnetic metals and some other magnets set the film's thinning and inner displacements and each slab's far face, which DFT holds as they are. r²SCAN+rVV10 in our DFT code (PAW, 480 eV, dipole correction) relaxed up to 6 Å on each side of the interface, and the same atoms of each slab alone, for up to three pairs of endings. The values are those of the pair with the highest work of separation less the cost of its two cuts, which is the potential's less what the bare slabs gain in DFT. Band edges are those of the unstrained bulk crystals in HSE06, plus any spin–orbit shift from r²SCAN in VASP, lined up by the atoms' potentials in each slab's middle, and followed to the interface along any field there.", "check_against_measurements": {"summary": "The valence offsets were compared with published measurements on 103 pairs, whatever face was measured, and the conduction offsets on 40, many of them derived from measured gaps. They were 0.91 and 0.93 eV off (root mean square). Half of the valence offsets were within 0.38 eV, but 19 missed by over 1 eV, and the worst by 3.9 eV. Sorted afterwards, those with a face that is said to be made neutral by a partly filled plane, or with a warning of a field, did no better than predicting no change, and those with a gap of over 6 eV were about 1.2 eV off. The work and the dipole are unchecked. About a fifth of the library was added after this comparison: most of its magnets, ordered alloys and semimetals, every crystal of over 24 atoms, and those with Pr, Nd or a noble gas.", "properties": {"valence offset": {"bar": "missed, with a mean error in a change of 0.92 eV, against a bar of 0.35 and 1.76 for predicting no change", "least_change_taken_as_resolved": "0.95 eV"}, "conduction offset": {"bar": "missed, with a mean error in a change of 0.70 eV, against a bar of 0.35 and 1.42 for predicting no change", "least_change_taken_as_resolved": "0.95 eV"}}}, "known_limit": "Our DFT code often warns that a k-mesh, which is shifted off Γ, lacks the crystal's symmetry. For 107 bulk crystals with that warning, the HSE06 gaps were within 0.1 eV of VASP's. Its effect on the slabs is untested.", "warnings": ["Nothing tests how far the two crystals would react in time, or whether this interface could be grown. Other faces, endings or oxygen contents can give very different values."], "caution": "Some of these results are doubtful; see the notes after them.", "substrate": {"formula": "Ba2MgWO6", "space_group": "Fm-3m", "lattice_lengths_A": [8.076, 8.076, 8.076], "face": "(110)", "cells_in_the_ending": 1, "outer_planes_before_relaxing": "O₂, Ba₂MgWO₂ at 1.4 Å, O₄ at 2.8 Å (the cut goes through a plane of O₄, and leaves it partly filled, with O₂)", "on_the_relaxed_bare_face": "each element's outermost atom lies at a depth of 0.0 Å for O, 1.1 Å for W, 1.3 Å for Ba and 1.6 Å for Mg", "hse06_gap_eV": 4.29, "r2scan_rvv10_gap_without_spin_orbit_coupling_eV": 3.31, "spin_orbit_coupling_included": true, "bare_ionisation_energy_eV": 7.06, "bare_electron_affinity_eV": 2.77}, "film": {"formula": "AlP", "space_group": "F-43m", "lattice_lengths_A": [5.464, 5.464, 5.464], "face": "(110)", "cells_in_the_ending": 1, "outer_planes_before_relaxing": "AlP, AlP at 1.9 Å", "on_the_relaxed_bare_face": "each element's outermost atom lies at a depth of 0.0 Å for P and 0.6 Å for Al", "note": "The lattice lengths are the unstrained crystal's, and the bare levels the strained film's.", "hse06_gap_eV": 2.27, "r2scan_rvv10_gap_without_spin_orbit_coupling_eV": 1.86, "spin_orbit_coupling_included": false, "bare_ionisation_energy_eV": 6.53, "bare_electron_affinity_eV": 4.26}, "fit": "2 cells of AlP(110) on 1 of Ba₂MgWO₆(110), with [001] along [1-10], in 46.1 Å² and 110 atoms; the film is strained by +4.5% and +4.5% in the plane and −2.1% along its normal", "values": {"valence_offset_eV": 2.23, "conduction_offset_eV": 0.21, "work_of_separation_J_per_m2": 1.05, "shortest_distance_across_A": 1.79, "interface_dipole_eV": 1.7, "alignment": "staggered (type II), with the lower conduction edge in Ba₂MgWO₆ and the higher valence edge in AlP"}, "standard_errors": {}, "definitions": {"valence_offset_eV": "The film's valence edge less the substrate's.", "conduction_offset_eV": "The film's conduction edge less the substrate's.", "work_of_separation_J_per_m2": "The energy to part the interface into two relaxed slabs, with the film still strained.", "shortest_distance_across_A": "The shortest distance between an atom of the substrate and one of the film.", "interface_dipole_eV": "How far joining raises the film's levels against the substrate's, from where a common vacuum level puts them."}, "search": ["the learned potential PET-MAD, with D3's dispersion, relaxed 32 placings, and has a work of separation of 1.07 J/m² for this one", "Ba₂MgWO₆ ends, before relaxing and in one cell of its face, in O₂, Ba₂MgWO₂ at 1.4 Å, O₄ at 2.8 Å (the cut goes through a plane of O₄, and leaves it partly filled, with O₂)", "AlP ends, before relaxing and in one cell of its face, in AlP, AlP at 1.9 Å"], "other_endings": [], "bonding": "shortest distance across 1.79 Å (Al–O, the film's atom first); contacts within 1.17 times their covalent radii and 0.7 Å of both atoms' shortest: Al–O 2.2 per nm² at 1.79 Å, P–Ba 4.3 per nm² at 3.20 Å", "structure": {"cell_A": [[5.71, 0.0, 0.0], [0.0, 8.076, 0.0], [0.0, 0.0, 51.84]], "symbols": "O O Ba Ba Mg W O O O O O O Ba Ba Mg W O O O O O O Ba Ba Mg W O O O O O O Ba Ba Mg W O O O O O O Ba Ba Mg W O O O O O O Ba Ba Mg W O O O O O O Ba Ba Mg W O O O O Al P Al P Al P Al P Al P Al P Al P Al P Al P Al P Al P Al P Al P Al P Al P Al P Al P Al P Al P Al P", "substrate_atoms": 70, "positions_from_the_learned_potential_A": [[4.3, 4.04, 6.55], [1.41, 4.04, 6.55], [2.86, 2.2, 7.83], [2.86, 5.88, 7.83], [5.71, 0.0, 8.12], [5.71, 4.04, 7.65], [5.71, 6.05, 7.79], [5.71, 2.03, 7.8], [1.37, 4.04, 9.2], [4.34, 4.04, 9.2], [1.54, 8.07, 9.27], [4.17, 8.07, 9.27], [0.0, 5.98, 10.65], [0.0, 2.1, 10.64], [2.85, 4.04, 10.66], [2.86, 0.0, 10.7], [2.85, 1.92, 10.68], [2.85, 6.16, 10.69], [4.22, 0.0, 12.04], [1.49, 0.0, 12.04], [4.35, 4.04, 12.17], [1.36, 4.04, 12.17], [2.86, 2.02, 13.53], [2.86, 6.06, 13.53], [0.0, 0.0, 13.53], [0.0, 4.04, 13.53], [0.0, 5.97, 13.53], [0.0, 2.11, 13.53], [1.36, 4.04, 14.9], [4.35, 4.04, 14.9], [1.49, 0.0, 15.02], [4.22, 0.0, 15.02], [0.0, 6.06, 16.39], [0.0, 2.02, 16.39], [2.86, 4.04, 16.39], [2.86, 0.0, 16.39], [2.86, 1.93, 16.39], [2.86, 6.15, 16.39], [4.22, 0.0, 17.75], [1.49, 0.0, 17.75], [4.35, 4.04, 17.88], [1.36, 4.04, 17.88], [2.86, 2.02, 19.24], [2.86, 6.06, 19.24], [0.0, 0.0, 19.24], [0.0, 4.04, 19.24], [0.0, 5.97, 19.24], [0.0, 2.11, 19.24], [1.36, 4.04, 20.61], [4.35, 4.04, 20.61], [1.48, 0.0, 20.78], [4.23, 8.07, 20.77], [5.71, 6.0, 22.11], [5.71, 2.08, 22.11], [2.86, 4.04, 22.12], [2.86, 0.0, 22.09], [2.86, 1.92, 22.1], [2.85, 6.15, 22.1], [4.2, 8.07, 23.51], [1.57, 0.0, 23.54], [4.29, 4.04, 23.66], [1.31, 4.04, 23.54], [2.89, 2.13, 24.99], [2.89, 5.95, 24.98], [0.02, 0.0, 24.67], [0.08, 4.04, 25.05], [0.0, 6.02, 24.95], [5.71, 2.06, 24.95], [1.48, 4.04, 26.14], [4.46, 4.04, 26.42], [0.97, 2.03, 44.73], [5.59, 0.01, 45.29], [4.22, 0.01, 43.37], [2.84, 2.03, 43.32], [1.36, 2.03, 41.39], [5.67, 0.01, 41.42], [4.23, 0.01, 39.52], [2.84, 2.03, 39.52], [1.37, 2.03, 37.63], [5.7, 0.01, 37.63], [4.23, 0.01, 35.74], [2.84, 2.03, 35.74], [1.37, 2.03, 33.85], [5.7, 0.01, 33.85], [4.2, 0.02, 32.0], [2.82, 2.05, 31.97], [1.35, 2.07, 30.05], [0.04, 0.01, 30.15], [3.87, 0.01, 28.8], [2.8, 1.96, 28.22], [0.97, 6.07, 44.73], [5.59, 4.05, 45.29], [4.22, 4.05, 43.37], [2.84, 6.07, 43.32], [1.36, 6.07, 41.39], [5.67, 4.05, 41.42], [4.23, 4.05, 39.52], [2.84, 6.07, 39.52], [1.37, 6.07, 37.63], [5.7, 4.05, 37.63], [4.23, 4.05, 35.74], [2.84, 6.07, 35.74], [1.37, 6.07, 33.85], [5.7, 4.05, 33.85], [4.24, 4.05, 31.91], [2.82, 6.06, 31.96], [1.35, 6.03, 30.04], [5.66, 4.05, 29.96], [4.01, 4.05, 28.15], [2.8, 6.13, 28.21]], "relaxed_positions_A": [[4.3, 4.04, 6.55], [1.41, 4.04, 6.55], [2.86, 2.2, 7.83], [2.86, 5.88, 7.83], [5.71, 0.0, 8.12], [5.71, 4.04, 7.65], [5.71, 6.05, 7.79], [5.71, 2.03, 7.8], [1.37, 4.04, 9.2], [4.34, 4.04, 9.2], [1.54, 8.07, 9.27], [4.17, 8.07, 9.27], [0.0, 5.98, 10.65], [0.0, 2.1, 10.64], [2.85, 4.04, 10.66], [2.86, 0.0, 10.7], [2.85, 1.92, 10.68], [2.85, 6.16, 10.69], [4.22, 0.0, 12.04], [1.49, 0.0, 12.04], [4.35, 4.04, 12.17], [1.36, 4.04, 12.17], [2.86, 2.02, 13.53], [2.86, 6.06, 13.53], [0.0, 0.0, 13.53], [0.0, 4.04, 13.53], [0.0, 5.97, 13.53], [0.0, 2.11, 13.53], [1.36, 4.04, 14.9], [4.35, 4.04, 14.9], [1.49, 0.0, 15.02], [4.22, 0.0, 15.02], [0.0, 6.06, 16.39], [0.0, 2.02, 16.39], [2.86, 4.04, 16.39], [2.86, 0.0, 16.39], [2.86, 1.93, 16.39], [2.86, 6.15, 16.39], [4.22, 0.0, 17.75], [1.49, 0.0, 17.75], [4.35, 4.04, 17.88], [1.36, 4.04, 17.88], [2.86, 2.02, 19.24], [2.86, 6.06, 19.24], [0.0, 0.0, 19.24], [0.0, 4.04, 19.24], [0.0, 5.97, 19.24], [0.0, 2.11, 19.24], [1.36, 4.04, 20.61], [4.35, 4.04, 20.61], [1.48, 0.0, 20.77], [4.23, 8.08, 20.76], [5.71, 5.99, 22.13], [5.71, 2.08, 22.13], [2.86, 4.04, 22.13], [2.86, 0.0, 22.09], [2.86, 1.92, 22.09], [2.86, 6.16, 22.09], [4.21, 8.08, 23.5], [1.56, 0.0, 23.53], [4.3, 4.04, 23.65], [1.32, 4.04, 23.53], [2.89, 2.12, 24.98], [2.89, 5.96, 24.97], [0.03, 0.0, 24.71], [0.08, 4.04, 25.06], [0.0, 6.02, 24.94], [5.71, 2.06, 24.95], [1.49, 4.04, 26.13], [4.46, 4.04, 26.42], [0.93, 2.03, 44.72], [5.56, 0.01, 45.28], [4.19, 0.01, 43.35], [2.81, 2.03, 43.3], [1.33, 2.03, 41.38], [5.64, 0.01, 41.41], [4.19, 0.01, 39.51], [2.81, 2.03, 39.51], [1.34, 2.03, 37.62], [5.66, 0.01, 37.62], [4.19, 0.01, 35.73], [2.81, 2.03, 35.73], [1.34, 2.03, 33.83], [5.66, 0.01, 33.84], [4.17, 0.01, 31.99], [2.79, 2.04, 31.94], [1.32, 2.06, 30.03], [0.01, 0.01, 30.13], [3.85, 0.01, 28.78], [2.76, 1.95, 28.17], [0.93, 6.07, 44.72], [5.56, 4.05, 45.28], [4.19, 4.05, 43.35], [2.81, 6.07, 43.3], [1.33, 6.07, 41.38], [5.64, 4.05, 41.41], [4.19, 4.05, 39.51], [2.81, 6.07, 39.51], [1.34, 6.07, 37.62], [5.66, 4.05, 37.62], [4.19, 4.05, 35.73], [2.81, 6.07, 35.73], [1.34, 6.07, 33.83], [5.66, 4.05, 33.84], [4.21, 4.05, 31.91], [2.79, 6.05, 31.94], [1.33, 6.04, 30.03], [5.63, 4.05, 29.94], [3.99, 4.04, 28.15], [2.76, 6.14, 28.17]], "largest_force_eV_per_A": 0.014}, "notes_on_the_results": {"warnings": ["Ba₂MgWO₆'s bare levels, and so the dipole, are those of its partly filled plane, and may be far from a real surface's. So may the line-up, where the crystals hardly bond."]}, "run_times": ["structure search with the learned potential PET-MAD and D3 (110 atoms): 233 s on 16 vCPUs (AMD EPYC).", "r²SCAN+rVV10 potentials and edges of a bulk crystal in our DFT code, 2 runs (2 to 10 atoms): 12 to 14 s each on 16 vCPUs (AMD EPYC).", "HSE06 band edges of a bulk crystal in our DFT code, 2 runs (2 to 10 atoms): 4 to 14 s each on 16 vCPUs (AMD EPYC).", "r²SCAN+rVV10 relaxation of a slab in our DFT code, 3 runs (40 to 110 atoms): 24 to 557 s each on 16 vCPUs (Intel Xeon).", "r²SCAN+rVV10 single point of a slab in our DFT code, 3 runs (40 to 110 atoms): 26 to 262 s each on 16 vCPUs (Intel Xeon)."]}